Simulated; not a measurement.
{"series": "Adsorption of single atoms on θ-TaN(0001), with a full layer of NH in the places of the next N", "what_changes": "the element", "about": "These values are gathered from the members' own records, and the series may have further members that aren't given here. A pair of members is compared in the methods that have both. The methods disagree on it if two put it in opposite orders, each by more than any stated margin, and it's otherwise too close to tell if one is within that margin. Signs are counted likewise. A percentage is null where the mean size is within the margin. Agreement between methods doesn't show that they're right.", "quantities": [{"quantity": "adsorption energy, in eV", "methods_and_checks": ["Plane-wave PAW DFT, with one adsorbate in a periodic slab's cell. A learned potential proposed the poses, r²SCAN+rVV10 relaxed the best, and the other functionals took its lowest structure, which they relaxed again on metals and left as it was elsewhere, so another form may be lower in them. Each value is for the lowest structure found in which the adsorbate stays whole, counted from the clean slab and the free adsorbate, and is negative for binding. A member that reacted in every start, or in effect in its lowest structure, is missing. Reactions weren't searched for and no barrier was calculated, so a member with no remark on a lower product may be only metastable too. Members can also differ in their cell, as each one's coverage shows, and unlike surfaces in their slab's thickness and in how fully they're ended."], "members": [{"member": "H", "note": "1.1 per nm²; H bonded to the surface's Ta at 1.76 Å, reaching below the outermost atoms; its class is unchecked against measurements", "r²SCAN+rVV10": -2.46, "rev-vdW-DF2": -2.4, "vdW-DF2": -2.36, "RPBE": -2.11}, {"member": "N", "note": "1.1 per nm²; N bonded to the surface's Ta at 2.09 Å, with 2 Ta–N bonds of the slab opened; its class is unchecked against measurements", "r²SCAN+rVV10": -3.42, "rev-vdW-DF2": -3.83, "vdW-DF2": -3.43, "RPBE": -3.38}, {"member": "O", "note": "1.1 per nm²; O bonded to the surface's Ta at 1.73 Å, with 3 Ta–N bonds of the slab opened; its class is unchecked against measurements; its own record has a doubt", "r²SCAN+rVV10": -5.41, "rev-vdW-DF2": -5.2, "vdW-DF2": -6.14, "RPBE": -5.21}, {"member": "F", "note": "1.1 per nm²; F bonded to the surface's Ta at 1.92 Å, with 3 Ta–N bonds of the slab opened; the search also met a lower product of a reaction, at -3.56 eV in r²SCAN+rVV10; its class is unchecked against measurements; its own record has a doubt", "r²SCAN+rVV10": -3.5, "rev-vdW-DF2": -3.62, "vdW-DF2": -4.02, "RPBE": -3.38}, {"member": "Cl", "note": "1.1 per nm²; hydrogen-bonded; counted from a magnetic state of the clean slab, 0.07 eV below its first in r²SCAN+rVV10; its class is unchecked against measurements", "r²SCAN+rVV10": -2.61, "rev-vdW-DF2": -2.48, "vdW-DF2": -2.2}], "agreement": {"margin": 0.05, "all methods": {"on_each_member's_sign": {"agree": 5, "disagree": 0}, "on_each_pair's_order": {"agree": 8, "disagree": 2}}, "rev-vdW-DF2 against r²SCAN+rVV10": {"on_each_member's_sign": {"agree": 5, "disagree": 0}, "on_each_pair's_order": {"agree": 9, "disagree": 1}, "mean_difference": -0.026, "mean_absolute_difference_as_percent_of_the_mean_size": 5.3, "mean_absolute_difference_in_changes_between_members_as_percent_of_their_mean_size": 21.9}, "vdW-DF2 against r²SCAN+rVV10": {"on_each_member's_sign": {"agree": 5, "disagree": 0}, "on_each_pair's_order": {"agree": 9, "disagree": 1}, "mean_difference": -0.15, "mean_absolute_difference_as_percent_of_the_mean_size": 10.2, "mean_absolute_difference_in_changes_between_members_as_percent_of_their_mean_size": 42.7}, "RPBE against r²SCAN+rVV10": {"on_each_member's_sign": {"agree": 4, "disagree": 0}, "on_each_pair's_order": {"agree": 5, "disagree": 0, "too_close_to_tell": 1}, "mean_difference": 0.178, "mean_absolute_difference_as_percent_of_the_mean_size": 4.8, "mean_absolute_difference_in_changes_between_members_as_percent_of_their_mean_size": 11.3}}}]}